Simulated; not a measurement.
{"material": "F-43m InAs(110) on R-3m NaScO₂(10-14)", "family": "junctions of semiconductors and insulators", "design": {"substrate": "NaScO2", "film": "InAs", "fit": 1}, "method": "One abrupt interface between two stoichiometric slabs in vacuum, at 0 K, with the film strained to the substrate. Indices are on the axes of each space group's standard setting. Each crystal was relaxed beforehand in r²SCAN+rVV10 in VASP. The learned potential PET-MAD ranked its faces and endings, and with D3 chose the arrangement, and but for magnetic metals and some other magnets set the film's thinning and inner displacements and each slab's far face, which DFT holds as they are. r²SCAN+rVV10 in our DFT code (PAW, 480 eV, dipole correction) relaxed up to 6 Å on each side of the interface, and the same atoms of each slab alone, for up to three pairs of endings. The values are those of the pair with the highest work of separation less the cost of its two cuts, which is the potential's less what the bare slabs gain in DFT. Band edges are those of the unstrained bulk crystals in HSE06, plus any spin–orbit shift from r²SCAN in VASP, lined up by the atoms' potentials in each slab's middle, and followed to the interface along any field there.", "check_against_measurements": {"summary": "The valence offsets were compared with published measurements on 103 pairs, whatever face was measured, and the conduction offsets on 40, many of them derived from measured gaps. They were 0.91 and 0.93 eV off (root mean square). Half of the valence offsets were within 0.38 eV, but 19 missed by over 1 eV, and the worst by 3.9 eV. Sorted afterwards, those with a face that is said to be made neutral by a partly filled plane, or with a warning of a field, did no better than predicting no change, and those with a gap of over 6 eV were about 1.2 eV off. The work and the dipole are unchecked. About a fifth of the library was added after this comparison: most of its magnets, ordered alloys and semimetals, every crystal of over 24 atoms, and those with Pr, Nd or a noble gas.", "properties": {"valence offset": {"bar": "missed, with a mean error in a change of 0.92 eV, against a bar of 0.35 and 1.76 for predicting no change", "least_change_taken_as_resolved": "0.95 eV"}, "conduction offset": {"bar": "missed, with a mean error in a change of 0.70 eV, against a bar of 0.35 and 1.42 for predicting no change", "least_change_taken_as_resolved": "0.95 eV"}}}, "known_limit": "Our DFT code often warns that a k-mesh, which is shifted off Γ, lacks the crystal's symmetry. For 107 bulk crystals with that warning, the HSE06 gaps were within 0.1 eV of VASP's. Its effect on the slabs is untested.", "warnings": ["Nothing tests how far the two crystals would react in time, or whether this interface could be grown. Other faces, endings or oxygen contents can give very different values."], "caution": "Some of these results are doubtful; see the notes after them.", "substrate": {"formula": "NaScO2", "space_group": "R-3m", "lattice_lengths_A": [3.155, 3.155, 16.061], "face": "(10-14)", "cells_in_the_ending": 1, "outer_planes_before_relaxing": "NaScO₂, NaScO₂ at 2.4 Å", "on_the_relaxed_bare_face": "each element's outermost atom lies at a depth of 0.0 Å for Na, 0.0 Å for O and 0.2 Å for Sc", "hse06_gap_eV": 5.79, "r2scan_rvv10_gap_without_spin_orbit_coupling_eV": 4.54, "spin_orbit_coupling_included": false, "bare_ionisation_energy_eV": 5.99, "bare_electron_affinity_eV": 0.21}, "film": {"formula": "InAs", "space_group": "F-43m", "lattice_lengths_A": [6.088, 6.088, 6.088], "face": "(110)", "cells_in_the_ending": 1, "outer_planes_before_relaxing": "InAs, InAs at 2.2 Å", "on_the_relaxed_bare_face": "each element's outermost atom lies at a depth of 0.0 Å for As and 0.7 Å for In", "note": "The lattice lengths are the unstrained crystal's, and the bare levels the strained film's.", "hse06_gap_eV": 0.29, "r2scan_rvv10_gap_without_spin_orbit_coupling_eV": 0.12, "spin_orbit_coupling_included": true, "bare_ionisation_energy_eV": 5.21, "bare_electron_affinity_eV": 4.92}, "fit": "3 cells of InAs(110) on 4 of NaScO₂(10-14), with [001] along [1-210], in 81.7 Å² and 194 atoms; the film is strained by +3.6% and +0.3% in the plane and −1.7% along its normal", "values": {"valence_offset_eV": 2.04, "conduction_offset_eV": -3.45, "work_of_separation_J_per_m2": 0.4, "shortest_distance_across_A": 2.18, "interface_dipole_eV": 1.26, "alignment": "straddling (type I), with the lower conduction edge in InAs and the higher valence edge in InAs"}, "standard_errors": {}, "definitions": {"valence_offset_eV": "The film's valence edge less the substrate's.", "conduction_offset_eV": "The film's conduction edge less the substrate's.", "work_of_separation_J_per_m2": "The energy to part the interface into two relaxed slabs, with the film still strained.", "shortest_distance_across_A": "The shortest distance between an atom of the substrate and one of the film.", "interface_dipole_eV": "How far joining raises the film's levels against the substrate's, from where a common vacuum level puts them."}, "search": ["the learned potential PET-MAD, with D3's dispersion, relaxed 32 placings, and has a work of separation of 0.49 J/m² for this one", "NaScO₂ ends, before relaxing and in one cell of its face, in NaScO₂, NaScO₂ at 2.4 Å", "InAs ends, before relaxing and in one cell of its face, in InAs, InAs at 2.2 Å"], "other_endings": [], "bonding": "shortest distance across 2.18 Å (In–O, the film's atom first); contacts within 1.17 times their covalent radii and 0.7 Å of both atoms' shortest: In–O 1.2 per nm² at 2.18 Å, As–Na 1.2 per nm² at 2.82 Å, As–Sc 2.4 per nm² at 2.99–3.11 Å, In–Na 1.2 per nm² at 3.59 Å", "structure": {"cell_A": [[6.31, 0.0, 0.0], [0.0, 12.951, 0.0], [0.0, 0.0, 53.76]], "symbols": "O Na Sc O O Na Sc O O Na Sc O O Na Sc O O Na Sc O O Na Sc O O Na Sc O O Na Sc O O Na Sc O O Na Sc O O Na Sc O O Na Sc O O Na Sc O O Na Sc O O Na Sc O O Na Sc O O Na Sc O O Na Sc O O Na Sc O O Na Sc O O Na Sc O O Na Sc O O Na Sc O O Na Sc O O Na Sc O O Na Sc O O Na Sc O O Na Sc O O Na Sc O O Na Sc O O Na Sc O O Na Sc O In As In As In As In As In As In As In As In As In As In As In As In As In As In As In As In As In As In As In As In As In As In As In As In As In As In As In As In As In As In As In As In As In As", "substrate_atoms": 128, "positions_from_the_learned_potential_A": [[3.15, 4.05, 6.83], [1.58, 2.21, 6.79], [1.58, 5.35, 7.02], [0.0, 0.35, 7.05], [1.58, 5.54, 9.05], [3.15, 3.71, 9.18], [3.15, 0.52, 9.14], [1.58, 1.92, 9.3], [3.16, 0.6, 11.28], [1.58, 5.27, 11.41], [1.58, 2.03, 11.41], [0.0, 3.46, 11.54], [1.58, 2.13, 13.54], [3.16, 0.33, 13.67], [3.16, 3.56, 13.67], [1.58, 4.99, 13.8], [3.16, 3.67, 15.8], [1.58, 1.86, 15.93], [1.58, 5.1, 15.93], [0.0, 0.06, 16.06], [1.58, 5.21, 18.06], [3.16, 3.4, 18.19], [3.16, 0.17, 18.18], [1.58, 1.6, 18.3], [3.15, 0.29, 20.27], [1.57, 4.94, 20.47], [1.57, 1.67, 20.43], [6.29, 3.12, 20.63], [1.61, 1.77, 22.5], [0.03, 12.89, 22.84], [3.11, 3.21, 22.63], [1.55, 4.52, 22.78], [3.15, 10.53, 6.83], [1.58, 8.69, 6.79], [1.58, 11.83, 7.02], [0.0, 6.83, 7.05], [1.58, 12.02, 9.05], [3.15, 10.19, 9.18], [3.15, 7.0, 9.14], [1.58, 8.39, 9.3], [3.16, 7.07, 11.28], [1.58, 11.74, 11.41], [1.58, 8.5, 11.41], [0.0, 9.93, 11.54], [1.58, 8.61, 13.54], [3.16, 6.8, 13.67], [3.16, 10.04, 13.67], [1.58, 11.47, 13.8], [3.16, 10.15, 15.8], [1.58, 8.34, 15.93], [1.58, 11.58, 15.93], [0.0, 6.53, 16.06], [1.58, 11.68, 18.06], [3.16, 9.86, 18.19], [3.15, 6.64, 18.2], [1.58, 8.05, 18.32], [3.16, 6.72, 20.32], [1.57, 11.42, 20.38], [1.58, 8.14, 20.48], [6.31, 9.57, 20.56], [1.59, 8.34, 22.53], [0.03, 6.49, 22.78], [3.16, 9.81, 22.54], [1.61, 11.12, 22.62], [6.31, 4.05, 6.83], [4.73, 2.21, 6.79], [4.73, 5.35, 7.02], [3.16, 0.35, 7.05], [4.73, 5.54, 9.05], [6.31, 3.71, 9.18], [6.31, 0.52, 9.14], [4.73, 1.92, 9.3], [6.31, 0.6, 11.28], [4.73, 5.27, 11.41], [4.73, 2.03, 11.41], [3.16, 3.46, 11.54], [4.73, 2.13, 13.54], [6.31, 0.33, 13.67], [6.31, 3.56, 13.67], [4.73, 4.99, 13.8], [6.31, 3.67, 15.8], [4.73, 1.86, 15.93], [4.73, 5.1, 15.93], [3.16, 0.06, 16.06], [4.73, 5.21, 18.06], [6.31, 3.4, 18.19], [6.31, 0.17, 18.17], [4.74, 1.59, 18.3], [0.01, 0.28, 20.28], [4.73, 4.94, 20.4], [4.74, 1.67, 20.46], [3.18, 3.15, 20.6], [4.71, 1.78, 22.52], [3.15, 12.9, 22.76], [0.05, 3.15, 22.72], [4.68, 4.45, 23.35], [6.31, 10.53, 6.83], [4.73, 8.69, 6.79], [4.73, 11.83, 7.02], [3.16, 6.83, 7.05], [4.73, 12.02, 9.05], [6.31, 10.19, 9.18], [6.31, 7.0, 9.14], [4.73, 8.39, 9.3], [6.31, 7.07, 11.28], [4.73, 11.74, 11.41], [4.73, 8.5, 11.41], [3.16, 9.93, 11.54], [4.73, 8.61, 13.54], [6.31, 6.8, 13.67], [6.31, 10.04, 13.67], [4.73, 11.47, 13.8], [6.31, 10.15, 15.8], [4.73, 8.34, 15.93], [4.73, 11.58, 15.93], [3.16, 6.53, 16.06], [4.73, 11.68, 18.06], [6.31, 9.86, 18.2], [6.31, 6.64, 18.19], [4.74, 8.04, 18.32], [6.31, 6.72, 20.33], [4.75, 11.42, 20.41], [4.74, 8.13, 20.49], [3.17, 9.58, 20.52], [4.72, 8.32, 22.57], [3.03, 6.5, 23.03], [0.02, 9.82, 22.63], [4.73, 11.12, 22.7], [5.24, 8.66, 46.24], [0.22, 10.82, 46.97], [1.64, 10.82, 44.72], [3.19, 8.66, 44.62], [4.82, 8.66, 42.49], [0.08, 10.82, 42.55], [1.65, 10.81, 40.41], [3.21, 8.65, 40.41], [4.81, 0.02, 38.3], [0.05, 10.81, 38.3], [1.65, 10.81, 36.18], [3.21, 0.02, 36.18], [4.81, 8.65, 34.06], [0.05, 10.81, 34.06], [1.65, 10.81, 31.95], [3.21, 8.65, 31.95], [4.83, 8.66, 29.89], [0.06, 10.82, 29.83], [1.64, 10.81, 27.71], [3.14, 8.63, 27.82], [5.15, 8.65, 26.21], [0.13, 10.81, 25.53], [5.24, 0.03, 46.24], [0.22, 2.18, 46.97], [1.64, 2.18, 44.72], [3.19, 0.03, 44.62], [4.82, 0.02, 42.49], [0.08, 2.18, 42.55], [1.65, 2.18, 40.41], [3.21, 0.02, 40.41], [4.81, 4.33, 38.3], [0.05, 2.18, 38.3], [1.65, 2.18, 36.18], [3.21, 4.33, 36.18], [4.81, 0.02, 34.06], [0.05, 2.18, 34.06], [1.65, 2.18, 31.95], [3.21, 0.02, 31.95], [4.82, 0.04, 29.88], [0.07, 2.2, 29.8], [1.64, 2.28, 27.65], [3.12, 0.06, 27.79], [5.14, 0.03, 26.18], [0.14, 2.17, 25.49], [5.24, 4.34, 46.24], [0.22, 6.5, 46.97], [1.64, 6.5, 44.72], [3.19, 4.34, 44.62], [4.82, 4.34, 42.49], [0.08, 6.5, 42.55], [1.65, 6.49, 40.41], [3.21, 4.33, 40.41], [4.81, 8.65, 38.3], [0.05, 6.49, 38.3], [1.65, 6.49, 36.18], [3.21, 8.65, 36.18], [4.81, 4.33, 34.06], [0.05, 6.49, 34.06], [1.65, 6.49, 31.95], [3.21, 4.33, 31.95], [4.78, 4.33, 29.8], [0.05, 6.48, 29.85], [1.64, 6.43, 27.76], [3.27, 4.36, 27.58], [5.03, 4.44, 25.53], [0.24, 6.59, 25.57]], "relaxed_positions_A": [[3.15, 4.05, 6.83], [1.58, 2.21, 6.79], [1.58, 5.35, 7.02], [0.0, 0.35, 7.05], [1.58, 5.54, 9.05], [3.15, 3.71, 9.18], [3.15, 0.52, 9.14], [1.58, 1.92, 9.3], [3.16, 0.6, 11.28], [1.58, 5.27, 11.41], [1.58, 2.03, 11.41], [0.0, 3.46, 11.54], [1.58, 2.13, 13.54], [3.16, 0.33, 13.67], [3.16, 3.56, 13.67], [1.58, 4.99, 13.8], [3.16, 3.67, 15.8], [1.58, 1.86, 15.93], [1.58, 5.1, 15.93], [0.0, 0.06, 16.06], [1.58, 5.21, 18.06], [3.16, 3.4, 18.19], [3.16, 0.16, 18.18], [1.58, 1.59, 18.32], [3.15, 0.28, 20.29], [1.57, 4.93, 20.47], [1.57, 1.66, 20.43], [6.29, 3.12, 20.64], [1.61, 1.76, 22.52], [0.03, 12.88, 22.83], [3.11, 3.19, 22.65], [1.55, 4.51, 22.8], [3.15, 10.53, 6.83], [1.58, 8.69, 6.79], [1.58, 11.83, 7.02], [0.0, 6.83, 7.05], [1.58, 12.02, 9.05], [3.15, 10.19, 9.18], [3.15, 7.0, 9.14], [1.58, 8.39, 9.3], [3.16, 7.07, 11.28], [1.58, 11.74, 11.41], [1.58, 8.5, 11.41], [0.0, 9.93, 11.54], [1.58, 8.61, 13.54], [3.16, 6.8, 13.67], [3.16, 10.04, 13.67], [1.58, 11.47, 13.8], [3.16, 10.15, 15.8], [1.58, 8.34, 15.93], [1.58, 11.58, 15.93], [0.0, 6.53, 16.06], [1.58, 11.68, 18.06], [3.16, 9.85, 18.19], [3.15, 6.64, 18.19], [1.58, 8.04, 18.33], [3.16, 6.71, 20.33], [1.57, 11.4, 20.39], [1.58, 8.13, 20.48], [6.3, 9.56, 20.57], [1.59, 8.32, 22.55], [0.03, 6.47, 22.78], [3.15, 9.79, 22.56], [1.6, 11.1, 22.65], [6.31, 4.05, 6.83], [4.73, 2.21, 6.79], [4.73, 5.35, 7.02], [3.16, 0.35, 7.05], [4.73, 5.54, 9.05], [6.31, 3.71, 9.18], [6.31, 0.52, 9.14], [4.73, 1.92, 9.3], [6.31, 0.6, 11.28], [4.73, 5.27, 11.41], [4.73, 2.03, 11.41], [3.16, 3.46, 11.54], [4.73, 2.13, 13.54], [6.31, 0.33, 13.67], [6.31, 3.56, 13.67], [4.73, 4.99, 13.8], [6.31, 3.67, 15.8], [4.73, 1.86, 15.93], [4.73, 5.1, 15.93], [3.16, 0.06, 16.06], [4.73, 5.21, 18.06], [6.31, 3.4, 18.19], [6.31, 0.16, 18.17], [4.73, 1.59, 18.32], [0.01, 0.28, 20.29], [4.73, 4.93, 20.4], [4.74, 1.65, 20.47], [3.18, 3.14, 20.62], [4.71, 1.77, 22.54], [3.14, 12.88, 22.76], [0.05, 3.14, 22.72], [4.68, 4.44, 23.41], [6.31, 10.53, 6.83], [4.73, 8.69, 6.79], [4.73, 11.83, 7.02], [3.16, 6.83, 7.05], [4.73, 12.02, 9.05], [6.31, 10.19, 9.18], [6.31, 7.0, 9.14], [4.73, 8.39, 9.3], [6.31, 7.07, 11.28], [4.73, 11.74, 11.41], [4.73, 8.5, 11.41], [3.16, 9.93, 11.54], [4.73, 8.61, 13.54], [6.31, 6.8, 13.67], [6.31, 10.04, 13.67], [4.73, 11.47, 13.8], [6.31, 10.15, 15.8], [4.73, 8.34, 15.93], [4.73, 11.58, 15.93], [3.16, 6.53, 16.06], [4.73, 11.68, 18.06], [6.31, 9.85, 18.2], [6.31, 6.64, 18.19], [4.73, 8.04, 18.34], [6.3, 6.7, 20.34], [4.74, 11.41, 20.42], [4.73, 8.12, 20.49], [3.17, 9.57, 20.54], [4.72, 8.3, 22.6], [3.05, 6.48, 23.02], [0.02, 9.79, 22.63], [4.73, 11.09, 22.73], [5.22, 8.67, 46.29], [0.2, 10.82, 47.02], [1.63, 10.83, 44.78], [3.18, 8.67, 44.67], [4.8, 8.66, 42.55], [0.07, 10.82, 42.6], [1.63, 10.82, 40.46], [3.19, 8.66, 40.46], [4.79, 0.02, 38.35], [0.03, 10.82, 38.35], [1.63, 10.82, 36.23], [3.19, 0.02, 36.23], [4.79, 8.66, 34.12], [0.03, 10.82, 34.12], [1.63, 10.82, 32.0], [3.19, 8.66, 32.0], [4.81, 8.66, 29.92], [0.04, 10.82, 29.89], [1.63, 10.79, 27.76], [3.14, 8.61, 27.84], [5.17, 8.63, 26.23], [0.15, 10.79, 25.57], [5.22, 0.03, 46.29], [0.2, 2.19, 47.02], [1.63, 2.19, 44.78], [3.18, 0.03, 44.67], [4.8, 0.03, 42.55], [0.07, 2.19, 42.6], [1.63, 2.18, 40.46], [3.19, 0.02, 40.46], [4.79, 4.34, 38.35], [0.03, 2.18, 38.35], [1.63, 2.18, 36.23], [3.19, 4.34, 36.23], [4.79, 0.02, 34.12], [0.03, 2.18, 34.12], [1.63, 2.18, 32.0], [3.19, 0.02, 32.0], [4.8, 0.04, 29.91], [0.06, 2.2, 29.86], [1.62, 2.27, 27.69], [3.11, 0.05, 27.83], [5.14, 0.0, 26.21], [0.14, 2.14, 25.53], [5.22, 4.35, 46.29], [0.2, 6.51, 47.02], [1.63, 6.51, 44.78], [3.18, 4.35, 44.67], [4.8, 4.35, 42.55], [0.07, 6.51, 42.6], [1.63, 6.5, 40.46], [3.19, 4.34, 40.46], [4.79, 8.66, 38.35], [0.03, 6.5, 38.35], [1.63, 6.5, 36.23], [3.19, 8.66, 36.23], [4.79, 4.34, 34.12], [0.03, 6.5, 34.12], [1.63, 6.5, 32.0], [3.19, 4.34, 32.0], [4.75, 4.32, 29.83], [0.03, 6.47, 29.91], [1.62, 6.42, 27.8], [3.26, 4.35, 27.61], [5.07, 4.43, 25.56], [0.28, 6.58, 25.58]], "largest_force_eV_per_A": 0.067}, "notes_on_the_results": {"warnings": ["r²SCAN all but closes InAs's gap, so its edges are less sure."]}, "run_times": ["structure search with the learned potential PET-MAD and D3 (194 atoms): 281 s on 16 vCPUs (AMD EPYC).", "r²SCAN+rVV10 potentials and edges of a bulk crystal in our DFT code, 2 runs (2 to 4 atoms): 4 s each on 16 vCPUs (AMD EPYC).", "HSE06 band edges of a bulk crystal in our DFT code, 2 runs (2 to 4 atoms): 6 s each on 16 vCPUs (AMD EPYC).", "r²SCAN+rVV10 relaxation of a slab in our DFT code, 3 runs (66 to 194 atoms): 78 to 1,585 s each on 16 vCPUs (AMD EPYC, Intel Xeon).", "r²SCAN+rVV10 single point of a slab in our DFT code, 3 runs (66 to 194 atoms): 61 to 429 s each on 16 vCPUs (AMD EPYC, Intel Xeon)."]}